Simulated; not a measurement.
{"formula": "Ba7Nb(BO3)6", "space_group": "R-3", "property": "Bader charges", "method": {"name": "r²SCAN, with Bader's analysis of the density", "program": "our DFT code", "known_error": "In our tests on over 100 crystals, our DFT code's and VASP's mean charges of an element differed by 0.01 e in the median, and by about 0.3 e at most, in perchlorates, where our DFT code's match a calculation with all the electrons."}, "notes": ["Sites are numbered by element in the order of the structure's list, and are given only where an element's atoms differ by 0.05 e or more.", "A Bader charge is not an oxidation state: in a salt it's usually smaller, and in an alloy it also counts how the atoms share the space.", "Our own script averages the atoms' charges, and gives any maximum of the density on a bond between two like atoms of a non-metal or metalloid to those atoms.", "The remaining notes are on the crystal's structure and ground state.", "r²SCAN can choose the wrong magnetic order, or give one to a crystal that really has none."], "caution": "The crystal's structure or ground state is in some doubt; see the notes after the results.", "values": {"mean_charges_e": {"Ba": 1.63, "Nb": 2.53, "B": 2.39, "O": -1.57}, "charges_of_unlike_sites_e": {"O1": -1.6, "O2": -1.51, "O3": -1.6}, "mean_basin_volumes_Å3": {"Ba": 24.2, "Nb": 10.8, "B": 1.7, "O": 16.0}}, "structure": {"cell": {"a": 13.136, "c": 9.599}, "sites": [["Ba", "3a", 0, 0, 0], ["Ba", "18f", 0.0384, 0.4677, 0.3057], ["Nb", "3b", 0, 0, 0.5], ["B", "18f", 0.0582, 0.1936, 0.2513], ["O", "18f", -0.0043, 0.7468, 0.7949], ["O", "18f", 0.0377, 0.1502, 0.3899], ["O", "18f", 0.0417, 0.8656, 0.1717]], "relaxed_in": "r²SCAN", "starting_structure": "a guess, made by putting other elements into another crystal's structure, and relaxing or resizing it with learned potentials"}, "ground_state": {"method": "r²SCAN", "program": "our DFT code", "energy_above_hull_meV_per_atom": 9, "magnetic_order": "ferromagnetic", "kind_of_order_is_decided_in_this_method": false}, "notes_on_the_results": {"notes": ["The remaining notes are on the crystal's structure and ground state.", "The magnetic order is undecided, since the lowest states are too close to rank with confidence. The spins lie 8.2 Å or more apart and hardly couple, so they would be paramagnetic at all but the lowest temperatures.", "Without a U, the gap in r²SCAN of a compound with moments on an open d shell can be several times too narrow."]}, "run_times": {"this_property": ["Our DFT code, r²SCAN single point with Bader charges (32 atoms, 128 k-points, spin-polarised): 52 s on 16 vCPUs (AMD EPYC)."]}}